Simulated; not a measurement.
{"property": "local vibrational modes of a defect", "host": "wurtzite ZnO", "formula": "ZnO", "defect": "an interstitial O", "symbol": "O_i", "charge": "0", "space_group_of_the_host": "P6_3mc", "series": ["Local modes of an interstitial atom in wurtzite ZnO", "Local modes of O_i in wurtzite ZnO, by charge", "Local modes of O_i(0) across hosts"], "method": "Every value is calculated by DFT, and not measured, in the plane-wave PAW program VASP 6.6.1, and is in the meta-GGA r²SCAN unless it's under another method's name. The cell has 72 sites, on the lattice of r²SCAN in our DFT code, with one mean-value k-point, a cutoff of 500 eV and the PAW files O_GW_new and Zn_GW. Each run began with a rough one in PBEsol. The form and spin that it starts from were the lowest at this charge in HSE06, in a search of many sites, shapes and spins in our DFT code, in which this charge is stable for some Fermi levels. That leaves out states whose carrier spreads into the host's bands. Such a search misses a lower form in about 4% of cases. r²SCAN relaxed that start, and moved the light atom (O#1) by ±0.02 Å along three axes. The other force constants began as the perfect supercell's in r²SCAN, with guessed springs for new bonds. Those that a local mode needs were then calculated, by further moves along it, until at least 95% of it lay along calculated moves. That analysis is by our own code. To compare methods, the screened hybrid HSE06 and the GGAs PBEsol and RPBE were each set to relax the defect in that cell, and to move it there along the highest of those modes, up to three (only the highest of a degenerate set), allowing for a small change in their shape. All keep that one lattice. Each method's own would change its values. There is no dispersion term, spin–orbit coupling, temperature or zero-point expansion of the lattice.", "lab_check": "For modes of heavier atoms, r²SCAN passed a check against 45 measured lines in semiconductors, with none in an oxide. It found no mode for one. Its harmonic values of the rest were 2.0% off on average and 9% at worst, and its changes between defects in one host were 8% off, with the right sign in 269 of the 270 that were over 3%. HSE06 was about 2% off, and PBEsol and RPBE 3 to 4% too low. Over both H and heavier atoms, 45 isotope shifts were 4.6% off. Most of the measured lines were read in abstracts, reviews and tables, and no mode in a gap of the host's bands was among them.", "known_error": "In 95 defects in oxides, nitrides and other crystals with wide gaps, a cell of about twice this size changed local modes by 0.5% on average and 2.6% at most, but for one that relaxed otherwise. A 2×2×2 k-mesh changed those of about 120 defects by 0.2% on average and 3% at most. Harder PAW files at 950 eV changed 115 defects' modes by 0.5% on average and 7% at most. Moving every atom changed three defects' by at most 0.2%. A mode near a band's edge can count as local in one cell and not in another, and one can be missed if it's weakly localised, above all in a gap, or if it lies mostly on a displaced neighbour. Under 1,000 cm⁻¹ HSE06's values, which come from its forces, are now and then rough. ", "definitions": "A local mode here lies outside the perfect crystal's phonon bands (over 1% above their top, or in a gap and 2.5% clear of them), and has at least 30% of its kinetic energy on the light atoms and their neighbours. The defect's other atoms may have modes of their own, which are given apart, and only where they were calculated and lie over 2% above the bands. The point group is that of the atoms within about 3 Å of the defect, to 0.05 Å. Modes that it makes degenerate are given as one, at their mean, since the cell's shape and its k-points can split them, and can lower the point group too. Wavenumbers are harmonic unless they're called anharmonic, and are for each element's commonest isotope. Whether a mode shows in infrared absorption or Raman scattering isn't calculated. A light atom's force constants and own wavenumbers are with every other atom held, along its three principal axes, and aren't lines of a spectrum. Its quartiles are those of the wavenumbers among which its kinetic energy along that axis is shared once all atoms move. Inside the host's bands these are rough, since they rest mostly on the perfect crystal's force constants, and are no sharp lines. A small v is a vacancy.", "structure_in_r²SCAN": {"shape": "One O lies 0.76 Å from a 4-fold site of O, with 1 O at 1.47 Å and 2 Zn at 1.94 Å. Of the host's other atoms, these have drawn apart: Zn–O from 1.97 to 2.74 Å and Zn–O from 1.97 to 2.76 Å.", "point_group": "C1, but within 0.15 Å of Cs", "atoms_Å": {"O#1": "0.000 0.000 0.000", "O#2": "-0.027 -1.070 -1.005", "Zn#3": "-1.829 0.622 0.171", "Zn#4": "1.834 0.606 0.163", "Zn#5": "0.001 -2.664 0.088", "Zn#6": "0.001 -0.519 -2.854"}, "largest_force_left_eV/Å": 0.01}, "electrons_in_r²SCAN": {"net_spin_μB": 0, "least_gap_within_one_spin_at_the_k_point_eV": 2.19, "energies_of_other_net_spins_above_it_unrelaxed_eV": {"2 μB": 2.29}}, "top_of_the_host's_phonon_bands_in_r²SCAN": "584 cm⁻¹, from the force constants of a perfect cell of 140 sites. Those lack the long-range field of the longest longitudinal optical waves, which may lie higher, or in a gap. Without that field a gap among the optical bands can also close, and a mode in it then isn't listed.", "local_modes": [{"r²SCAN_wavenumber_cm⁻¹": 934, "degeneracy": 1, "lies": "60% above the host's phonon bands", "motion": "It mainly stretches O#2–O#1.", "shares_of_its_kinetic_energy": {"O#2": 0.51, "O#1": 0.49}, "moves_for_a_longest_of_1": {"O#1": "0.02 0.75 0.64", "O#2": "-0.01 -0.72 -0.69"}, "changes_of_bonds_with_those_moves": {"O#1–O#2": 1.98, "O#1–Zn#4": -0.32, "O#1–Zn#3": -0.29}, "direction_of_O#1's_move": "49° from the c axis", "isotopes_in_r²SCAN": [{"change": "¹⁸O in place of ¹⁶O at O#1", "wavenumber_cm⁻¹": 908, "shift_cm⁻¹": -25.7}, {"change": "¹⁸O in place of ¹⁶O at O#2", "wavenumber_cm⁻¹": 908, "shift_cm⁻¹": -26.5}], "by_method_cm⁻¹": {"r²SCAN": 934, "HSE06": 1043, "PBEsol": 925, "RPBE": 910}, "methods'_range_as_%_of_their_mean": 13.9}, {"r²SCAN_wavenumber_cm⁻¹": 610, "degeneracy": 1, "lies": "5% above the host's phonon bands, but so near them that the longest longitudinal optical waves, which the cell lacks, may reach it", "motion": "It's mostly a motion of other atoms, with under a tenth of its kinetic energy on O#1.", "shares_of_its_kinetic_energy": {"O#2": 0.77, "Zn#5": 0.04, "Zn#6": 0.03}, "moves_for_a_longest_of_1": {"O#2": "0.00 0.67 -0.74", "Zn#5": "0.00 -0.08 0.08", "Zn#6": "0.00 -0.04 0.09"}, "isotopes_in_r²SCAN": [{"change": "¹⁸O in place of ¹⁶O at O#2", "no_value": "It then mixes with other modes, or no longer counts as local."}], "by_method_cm⁻¹": {"r²SCAN": 610, "HSE06": 621, "PBEsol": 598, "RPBE": 601}, "methods'_range_as_%_of_their_mean": 3.9}, {"r²SCAN_wavenumber_cm⁻¹": 597, "degeneracy": 1, "lies": "2% above the host's phonon bands, but so near them that the longest longitudinal optical waves, which the cell lacks, may reach it", "motion": "O#1 moves to and fro between Zn#4 and Zn#3, lengthening one distance as it shortens the other: an asymmetric stretch.", "shares_of_its_kinetic_energy": {"O#1": 0.7, "Zn#3": 0.03, "Zn#4": 0.03}, "moves_for_a_longest_of_1": {"O#1": "1.00 -0.01 -0.01", "Zn#3": "-0.11 0.02 -0.01", "Zn#4": "-0.11 -0.01 0.01"}, "changes_of_bonds_with_those_moves": {"O#1–Zn#4": -1.05, "O#1–Zn#3": 1.05}, "direction_of_O#1's_move": "89° from the c axis", "isotopes_in_r²SCAN": [{"change": "¹⁸O in place of ¹⁶O at O#1", "no_value": "It then mixes with other modes, or no longer counts as local."}], "by_method_cm⁻¹": {"r²SCAN": 597, "HSE06": 612, "PBEsol": 580, "RPBE": 587}, "methods'_range_as_%_of_their_mean": 5.5}, {"r²SCAN_wavenumber_cm⁻¹": 308, "degeneracy": 1, "lies": "in the gap between the host's phonon bands, from 269 to 379 cm⁻¹", "shares_of_its_kinetic_energy": {"O#1": 0.28, "O#2": 0.23, "Zn#4": 0.09, "Zn#6": 0.09, "Zn#3": 0.09, "Zn#5": 0.08}, "moves_for_a_longest_of_1": {"O#1": "-0.01 -0.94 -0.33", "O#2": "0.01 -0.70 -0.58", "Zn#3": "-0.25 0.11 0.04", "Zn#4": "0.26 0.12 0.05", "Zn#5": "0.00 0.24 -0.14", "Zn#6": "0.00 -0.05 0.28"}, "changes_of_bonds_with_those_moves": {"O#1–Zn#4": 0.62, "O#1–Zn#3": 0.6}, "direction_of_O#1's_move": "71° from the c axis", "isotopes_in_r²SCAN": [{"change": "¹⁸O in place of ¹⁶O at O#1", "wavenumber_cm⁻¹": 303, "shift_cm⁻¹": -5.1}, {"change": "¹⁸O in place of ¹⁶O at O#2", "wavenumber_cm⁻¹": 304, "shift_cm⁻¹": -4.3}]}], "light_atoms_in_r²SCAN": [{"atom": "O#1", "neighbours_Å": {"O#2": 1.468, "Zn#4": 1.939, "Zn#3": 1.939}, "principal_axes": [{"axis": "-0.03 -0.76 -0.64", "force_constant_eV/Å²": 27.5, "own_wavenumber_cm⁻¹": 684, "quartiles_cm⁻¹": [310, 540, 930]}, {"axis": "-1.00 0.02 0.02", "force_constant_eV/Å²": 17.7, "own_wavenumber_cm⁻¹": 548, "quartiles_cm⁻¹": [530, 600, 600]}, {"axis": "0.00 -0.65 0.76", "force_constant_eV/Å²": 2.23, "own_wavenumber_cm⁻¹": 195, "quartiles_cm⁻¹": [160, 180, 180]}]}], "bonds_by_method_Å": {"O#1–O#2": {"r²SCAN": 1.468, "HSE06": 1.433, "PBEsol": 1.46, "RPBE": 1.473}}, "host_crystal": {"primitive_cell_Å": ["3.2354 0.0000 0.0000", "-1.6177 2.8020 0.0000", "0.0000 0.0000 5.2115"], "supercell_matrices": {"72 sites": [[-1, -3, -1], [1, 3, -1], [3, 0, -1]]}}, "run_times": ["r²SCAN relaxation, force constants and local modes, in VASP, in the small cell (73 atoms): 3,768 s on 16 vCPUs (AMD EPYC).", "HSE06 relaxation and displacements, in VASP, in the small cell (73 atoms): 2,612 s on 32 vCPUs (Intel Xeon).", "PBEsol relaxation and displacements, in VASP, in the small cell (73 atoms): 778 s on 16 vCPUs (AMD EPYC).", "RPBE relaxation and displacements, in VASP, in the small cell (73 atoms): 879 s on 16 vCPUs (Intel Xeon).", "r²SCAN single point at another spin, in VASP, in the small cell (73 atoms): 203 s on 16 vCPUs (AMD EPYC)."]}